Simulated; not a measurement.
{"formula": "Li2(OH)At", "space_group": "Pnma", "property": "orbital make-up of the electronic states", "method": {"name": "r²SCAN, with Löwdin's projections of the states", "program": "our DFT code", "known_error": "In our tests on 61 crystals, our DFT code and VASP agreed within 0.05 eV on a centre and 1 point on a share nine times in ten, but another choice of orbitals often changes a share by 10 to 60% of itself, and typically moves a centre by 0.1 eV, or by 0.3 for an early metal's d and 0.7 for a metal's p."}, "notes": ["Our DFT code projects the states on free atoms' orbitals, made orthogonal by Löwdin's method, and our own script averages over energy, so counts and shares are approximate.", "A shell's centre is the mean energy of the middle 80% of its filled states, over all its element's atoms, and its marks are the means around their 10% and 90% points. Its count includes its share of the bonds, so a formally empty shell has one too.", "What a shell has below the lowest energy that is counted, as in the 2s bands of N, O and F, is left out, so its count can be short.", "Energies are from the valence-band top, and states are counted down to −12 eV. A shell may have gaps between its marks, so its centre is a mean and needn't be a level. Weight in a distant band can pull a mark far out, and the centre too.", "The shares of the highest filled and the lowest empty state are means over any states that are degenerate with them. Those within 0.3 eV can differ, since a flatter band nearby can outweigh that state.", "These states are calculated without spin–orbit coupling, which would split At 6p.", "The remaining notes are on the crystal's structure and ground state.", "Nearly all the compounds of At from which the hull is built are copies of like elements' compounds, so a missing competing phase is likelier than usual.", "Spin–orbit coupling, left out unless a result names it, is strong in At. In our r²SCAN tests it raised four astatides' formation energies by 0.2 eV per At atom, lowered KAtF₄'s by as much, and narrowed the astatides' gaps by up to 0.9 eV.", "The gap in r²SCAN is typically 20 to 30% too narrow, by our tests.", "With spin–orbit coupling a gap in r²SCAN is usually too narrow, so it needn't be nearer the real one than the gap without."], "caution": "Some of these results are doubtful; see the notes after them.", "values": {"filled_shells": {"O 2p": {"electrons_per_atom": 5.3, "centre_eV": -3.1, "lower_mark_eV": -5.6, "upper_mark_eV": -1.6}, "H 1s": {"electrons_per_atom": 0.3, "centre_eV": -5.63, "lower_mark_eV": -5.7, "upper_mark_eV": -4.9}, "At 6p": {"electrons_per_atom": 5.6, "centre_eV": -0.72, "lower_mark_eV": -1.5, "upper_mark_eV": -0.1}}, "shares_within_0.3_eV_of_the_valence_band_top_percent": {"At 6p": 95, "O 2p": 2, "the rest": 2}, "shares_within_0.3_eV_of_the_conduction_band_bottom_percent": {"H 1s": 3, "At 6p": 3, "O 2p": 1, "the rest": 93}, "shares_of_the_highest_filled_state_percent": {"At 6p": 96, "O 2p": 2, "the rest": 2}, "shares_of_the_lowest_empty_state_percent": {"H 1s": 3, "At 6p": 1, "the rest": 96}}, "structure": {"cell": {"a": 10.522, "b": 5.583, "c": 6.885}, "sites": [["Li", "8d", 0.1077, 0.0008, 0.0586], ["O", "4c", 0.4809, 0.25, 0.4223], ["H", "4c", 0.4511, 0.25, 0.2892], ["At", "4c", 0.3315, 0.25, 0.92]], "relaxed_in": "r²SCAN", "starting_structure": "a guess, made by putting other elements into another crystal's structure, with its cell estimated from like compounds, by learned potentials and a fit to DFT's volumes"}, "ground_state": {"method": "r²SCAN", "program": "our DFT code", "energy_above_hull_meV_per_atom": 0, "magnetic_order": "none"}, "notes_on_the_results": {"notes": ["The rest of the states lies in shells that aren't named, such as most elements' outer s, or in no orbital, as between the atoms. At the conduction-band bottom it is so large that the named shells are a poor description. Most metals' empty p shells aren't projected on, so their neighbours' counts and shares take in part of that weight."]}, "run_times": {"this_property": ["Our DFT code, r²SCAN single point with density of states (20 atoms, 60 k-points, 480-point k-mesh for the density of states): 17 s on 16 vCPUs (AMD EPYC)."]}}